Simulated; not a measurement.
{"title": "Ordered monolayers of R–SH (R = undecyl) on bare Ru(0001)", "method": "Plane-wave PAW DFT in VASP 6.6.1, at 0 K with no vibrations. rev-vdW-DF2 relaxed the structures, and r²SCAN+rVV10, optB88-vdW and BEEF-vdW are single points on those. The three vdW-DFs use VASP's recommended PAW datasets at 500 eV, and r²SCAN+rVV10 harder ones at 600 eV. The single points have real-space projectors, a dipole correction and on a metal a finer mesh of k-points than the relaxations. Smearing is Gaussian, of 0.15 eV on a metal and otherwise 0.03, and energies are extrapolated to none. At each density, rigid molecules with extended chains were packed from random starts, the learned potential PET-MAD-S with D3 relaxed and varied the best of those, and DFT relaxed the lowest few. The free molecule is the lowest of up to four conformers, with its chain extended.", "known_errors": "This kind of calculation missed our marks against measured monolayers, each of which was compared at its measured density, or else at the one with the lowest energy per molecule. For 33 layers the change of work function was off by 0.5 to 0.6 eV (69 to 87%, by the functional), mostly too negative, which is about as poor as guessing one value. Only 8 of those were measured from a clean face, and there rev-vdW-DF2 was off by 0.4 eV (56%). The tilts of 22 were off by 23° (109%), mostly too large. The thicknesses of 13 were off by 18%, and the densities of 18 by 19%, both mostly too small. The energies are unchecked. A second, harder search of 55 random layers found a packing over 0.1 eV lower for 3 of them, by up to 0.3 eV (16%). It moved their changes of work function, which depend strongly on the packing, by about 0.14 eV (12%) on average, and by up to 1.6 eV. Finer k-points moved 16 layers' energies by at most 0.02 eV (0.3% on average). The layer is a perfect crystal with at most three molecules in its cell, on a flat face. So small a cell can space the heads unevenly, which overstates a layer's crowding. A real layer has disordered chains, domains and pinholes, and may rebuild the face, as thiolates do on Cu, Ag and Au by binding adatoms. The search started from the stated form of the head, with acidic protons free to move, so another form may be lower. No barrier to forming the layer, or to its falling apart, was calculated. The energies leave out the entropy that a gas loses on binding, and any solvent, so they don't by themselves say which density forms. ", "face": {"name": "bare Ru(0001)", "made": "The slab was cut from the bulk crystal, with 4 atomic layers. The lowest 2 are held at the bulk's places. It keeps the lattice constants of r²SCAN+rVV10, and was relaxed again in each layer's own cell."}, "molecule": {"formula": "C₁₁H₂₄S", "smiles": "SCCCCCCCCCCC", "R": "undecyl"}, "equation": "R–SH → RS* + ½ H₂", "notation": "* marks what is on the face, and a negative energy is downhill from the clean face and the gas. A tilt is from the face's normal, and the thickness runs from the clean face's highest atom to each molecule's highest, both other than H, and is averaged over the cell's molecules. The change of work function is that of the vacuum level over the face, against that under the slab.", "layers": [{"molecules_per_nm²": 5.29, "area_per_molecule_Å²": 18.9, "molecules_in_the_cell": 1, "k_points": "10×10", "energy_of_the_equation_per_molecule_eV": {"rev-vdW-DF2": -2.98, "r²SCAN+rVV10": -3.12, "optB88-vdW": -3.21, "BEEF-vdW": -2.53}, "energy_per_area_in_rev-vdW-DF2_eV_per_nm²": -15.7, "work_function_of_the_clean_slab_eV": {"rev-vdW-DF2": 5.35, "r²SCAN+rVV10": 5.16, "optB88-vdW": 5.31, "BEEF-vdW": 5.23}, "tilt_of_each_tail_degrees": [3], "thickness_Å": 16.1, "gauche_bonds_within_the_cell's_tails": 0, "packings_relaxed_with_the_potential": 51, "DFT's_other_packings_above_it_eV_per_molecule": [0.04, 0.08]}, {"molecules_per_nm²": 4.54, "area_per_molecule_Å²": 22.0, "molecules_in_the_cell": 2, "k_points": "5×9", "energy_of_the_equation_per_molecule_eV": {"rev-vdW-DF2": -3.0, "r²SCAN+rVV10": -3.21, "optB88-vdW": -3.25, "BEEF-vdW": -2.35}, "energy_per_area_in_rev-vdW-DF2_eV_per_nm²": -13.6, "work_function_of_the_clean_slab_eV": {"rev-vdW-DF2": 5.34, "r²SCAN+rVV10": 5.16, "optB88-vdW": 5.32, "BEEF-vdW": 5.23}, "tilt_of_each_tail_degrees": [40, 41], "thickness_Å": 13.2, "gauche_bonds_within_the_cell's_tails": 0, "packings_relaxed_with_the_potential": 80, "DFT's_other_packings_above_it_eV_per_molecule": [0.0, 0.02]}, {"molecules_per_nm²": 3.97, "area_per_molecule_Å²": 25.2, "molecules_in_the_cell": 1, "k_points": "8×9", "energy_of_the_equation_per_molecule_eV": {"rev-vdW-DF2": -3.03, "r²SCAN+rVV10": -3.22, "optB88-vdW": -3.27, "BEEF-vdW": -2.44}, "energy_per_area_in_rev-vdW-DF2_eV_per_nm²": -12.0, "work_function_of_the_clean_slab_eV": {"rev-vdW-DF2": 5.34, "r²SCAN+rVV10": 5.17, "optB88-vdW": 5.32, "BEEF-vdW": 5.23}, "tilt_of_each_tail_degrees": [47], "thickness_Å": 12.1, "gauche_bonds_within_the_cell's_tails": 0, "each_molecule's_bonds_to_the_face_Å": ["S–Ru 2.31, S–Ru 2.33, S–Ru 2.34"], "packings_relaxed_with_the_potential": 57, "DFT's_other_packings_above_it_eV_per_molecule": [0.04, 0.1]}], "between_the_densities": {"molecules_per_nm²_with_the_lowest_energy_per_molecule": {"rev-vdW-DF2": 3.97, "r²SCAN+rVV10": 3.97, "optB88-vdW": 3.97, "BEEF-vdW": 5.29}, "one_density_is_within_0.05_eV_of_the_lowest_in_every_method": false, "energy_of_each_added_molecule_eV": {"from 3.97 to 4.54 per nm²": {"rev-vdW-DF2": -2.8, "r²SCAN+rVV10": -3.1, "optB88-vdW": -3.1, "BEEF-vdW": -1.7}, "from 4.54 to 5.29 per nm²": {"rev-vdW-DF2": -2.8, "r²SCAN+rVV10": -2.6, "optB88-vdW": -3.0, "BEEF-vdW": -3.7}}, "note": "An added molecule's energy is a small difference between two layers, which magnifies their errors several times."}, "structure_of_one_layer": {"molecules_per_nm²": 4.54, "cell_Å": [[-9.44, 2.336, 0.0], [0.0, -4.671, 0.0], [0.0, 0.0, 42.0]], "atoms_Å": ["Ru -6.74 -0.78 1.00 held", "Ru -5.39 -1.56 3.13 held", "Ru -6.74 -0.79 5.25", "Ru -5.40 -1.56 7.34", "Ru -8.09 1.56 1.00 held", "Ru -6.74 0.78 3.13 held", "Ru -8.09 1.55 5.28", "Ru -6.75 0.78 7.36", "Ru -4.05 -0.78 1.00 held", "Ru -2.70 -1.56 3.13 held", "Ru -4.04 -0.78 5.26", "Ru -2.70 -1.56 7.34", "Ru -5.39 -3.11 1.00 held", "Ru -4.05 0.78 3.13 held", "Ru -5.39 -3.12 5.28", "Ru -4.04 0.77 7.35", "Ru -1.35 -0.78 1.00 held", "Ru 0.00 -1.56 3.13 held", "Ru -1.34 -0.78 5.27", "Ru 0.00 -1.53 7.32", "Ru -2.70 -3.11 1.00 held", "Ru -1.35 -3.89 3.13 held", "Ru -2.69 -3.12 5.24", "Ru -1.30 -3.92 7.38", "Ru 0.00 -3.11 1.00 held", "Ru -8.09 -1.56 3.13 held", "Ru -0.00 -3.12 5.27", "Ru -8.11 -1.58 7.36", "S -2.70 -3.09 9.05", "C -2.83 -2.65 10.85", "C -1.67 -1.78 11.29", "C -1.80 -1.37 12.77", "C -0.67 -0.46 13.25", "C -0.81 -0.07 14.72", "C 0.32 0.83 15.23", "C 0.19 1.21 16.70", "C 1.33 2.10 17.19", "C 1.23 2.50 18.66", "C 2.39 3.38 19.12", "C 2.33 3.75 20.60", "H -3.80 -2.13 10.94", "H -2.88 -3.61 11.41", "H -0.72 -2.32 11.13", "H -1.62 -0.88 10.64", "H -1.83 -2.28 13.40", "H -2.77 -0.86 12.92", "H -0.63 0.45 12.62", "H 0.30 -0.97 13.10", "H -1.78 0.44 14.88", "H -0.85 -0.99 15.34", "H 0.36 1.75 14.61", "H 1.29 0.32 15.07", "H -0.78 1.73 16.86", "H 0.15 0.30 17.32", "H 2.29 1.58 17.02", "H 1.37 3.02 16.56", "H 1.19 1.59 19.28", "H 0.27 3.03 18.83", "H 3.34 2.85 18.91", "H 2.41 4.30 18.50", "H 3.17 4.39 20.90", "H 1.40 4.30 20.83", "H 2.35 2.85 21.24", "S -6.75 -0.88 9.11", "C -7.17 -1.70 10.74", "C -7.23 -0.71 11.89", "C -5.88 -0.24 12.42", "C -6.06 0.67 13.64", "C -4.77 1.09 14.34", "C -5.03 1.98 15.55", "C -3.78 2.38 16.33", "C -4.08 3.26 17.54", "C -2.85 3.65 18.35", "C -3.17 4.50 19.58", "C -1.94 4.88 20.39", "H -8.14 -2.19 10.56", "H -6.40 -2.48 10.88", "H -7.84 0.16 11.58", "H -7.78 -1.19 12.72", "H -5.31 0.28 11.62", "H -5.27 -1.12 12.71", "H -6.71 0.16 14.37", "H -6.61 1.58 13.33", "H -4.22 0.18 14.66", "H -4.10 1.61 13.63", "H -5.73 1.46 16.24", "H -5.56 2.89 15.22", "H -3.25 1.46 16.67", "H -3.07 2.90 15.66", "H -4.60 4.18 17.20", "H -4.80 2.74 18.20", "H -2.14 4.21 17.70", "H -2.31 2.74 18.67", "H -3.70 5.42 19.26", "H -3.89 3.95 20.22", "H -2.20 5.49 21.27", "H -1.41 3.98 20.76", "H -1.22 5.45 19.78"]}, "run_times": ["rev-vdW-DF2 relaxation of a molecule in VASP, with the learned potential PET-MAD-S choosing the steps, 2 runs (36 atoms): 299 to 651 s each on 32 vCPUs (AMD EPYC).", "single points of a molecule in VASP, in rev-vdW-DF2, optB88-vdW, BEEF-vdW (36 atoms): 422 s on 32 vCPUs (AMD EPYC).", "single points of a molecule in VASP, in r²SCAN+rVV10 (36 atoms): 440 s on 32 vCPUs (AMD EPYC).", "rev-vdW-DF2 relaxation of a molecule in VASP, with the learned potential PET-MAD-S choosing the steps (2 atoms): 160 s on 8 vCPUs (AMD EPYC).", "single points of a molecule in VASP, in rev-vdW-DF2, optB88-vdW, BEEF-vdW (2 atoms): 206 s on 8 vCPUs (AMD EPYC).", "single points of a molecule in VASP, in r²SCAN+rVV10 (2 atoms): 183 s on 8 vCPUs (AMD EPYC).", "search over packings with the learned potential PET-MAD-S and D3, 2 runs (47 to 51 atoms): 179 to 235 s each on 16 vCPUs (AMD EPYC, Intel Xeon).", "rev-vdW-DF2 relaxation in VASP, with the learned potential PET-MAD-S choosing the steps, 10 runs (12 to 47 atoms): 817 to 3,980 s each on 16 vCPUs (AMD EPYC, Intel Xeon).", "single points in VASP, in rev-vdW-DF2, optB88-vdW, BEEF-vdW, 5 runs (12 to 47 atoms): 1,939 to 6,233 s each on 16 vCPUs (AMD EPYC).", "single points in VASP, in r²SCAN+rVV10, 6 runs (12 to 98 atoms): 1,396 to 8,255 s each on 32 vCPUs (AMD EPYC, Intel Xeon).", "single points in VASP, in rev-vdW-DF2, with spin (47 atoms): 1,057 s on 16 vCPUs (AMD EPYC).", "search over packings with the learned potential PET-MAD-S and D3 (98 atoms): 611 s on 32 vCPUs (AMD EPYC).", "rev-vdW-DF2 relaxation in VASP, with the learned potential PET-MAD-S choosing the steps, 6 runs (51 to 98 atoms): 1,031 to 3,879 s each on 32 vCPUs (AMD EPYC).", "single points in VASP, in rev-vdW-DF2, optB88-vdW, BEEF-vdW, 3 runs (51 to 98 atoms): 2,476 to 4,733 s each on 32 vCPUs (AMD EPYC).", "single points in VASP, in rev-vdW-DF2, with spin, 2 runs (51 to 98 atoms): 764 to 2,214 s each on 32 vCPUs (AMD EPYC)."]}